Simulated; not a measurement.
{"series": "The ideal strength of AlB2-type crystals in tension along [0 0 0 1]", "what_changes": "the crystal", "about": "These values are gathered from the members' own records, and the series may have further members that aren't given here. A pair of members is compared in the methods that have both. The methods disagree on it if two put it in opposite orders, each by more than any stated margin, and it's otherwise too close to tell if one is within that margin. Signs are counted likewise. A percentage is null where the mean size is within the margin. Agreement between methods doesn't show that they're right.", "quantities": [{"quantity": "the peak stress, in GPa", "methods_and_checks": ["The ideal strength is the first peak of the true stress against the engineering strain, along a path that keeps the cell's periodicity and the symmetry that the load leaves. It is an upper bound for a crystal with no defects, and real ones usually fail far below it. Each functional followed its own path in VASP 6.6.1 (a patched build). On the cases calculated so far, the main method missed its check against published measurements, most of them taken from abstracts or at second hand: the limit in tension should be at least the strength of the best whiskers, nanowires and sheets, and was 2.4 times that at the median of 31 axes. But it was over 10% below in 5, mostly fcc metals along [1 1 0], whose measurements are themselves doubtful. Over all, the order was right in 84% of the pairs whose measurements differ by over 30%."], "members": [{"member": "AlB2-type TiB2", "note": "In r²SCAN the path becomes unstable at about 25.3% strain and 60.9 GPa, which is 96% of its highest stress, by a soft phonon at Γ. Beyond that the crystal would leave this path. It may fail there, or turn into a less symmetric form that carries more, which wasn't followed.", "r2SCAN": 63.6, "PBEsol": 66.0, "RPBE": 58.1}, {"member": "AlB2-type ZrB2", "r2SCAN": 55.1, "PBEsol": 58.0, "RPBE": 51.3}, {"member": "AlB2-type HfB2", "r2SCAN": 58.8, "PBEsol": 60.4, "RPBE": 53.1}], "agreement": {"margin": 0.2, "all methods": {"on_each_member's_sign": {"agree": 3, "disagree": 0}, "on_each_pair's_order": {"agree": 3, "disagree": 0}}, "PBEsol against r2SCAN": {"on_each_member's_sign": {"agree": 3, "disagree": 0}, "on_each_pair's_order": {"agree": 3, "disagree": 0}, "mean_difference": 2.3, "mean_absolute_difference_as_percent_of_the_mean_size": 3.9, "mean_absolute_difference_in_changes_between_members_as_percent_of_their_mean_size": 15.3}, "RPBE against r2SCAN": {"on_each_member's_sign": {"agree": 3, "disagree": 0}, "on_each_pair's_order": {"agree": 3, "disagree": 0}, "mean_difference": -5.0, "mean_absolute_difference_as_percent_of_the_mean_size": 8.5, "mean_absolute_difference_in_changes_between_members_as_percent_of_their_mean_size": 22.4}}}, {"quantity": "the strain at the peak, in per cent", "methods_and_checks": ["The ideal strength is the first peak of the true stress against the engineering strain, along a path that keeps the cell's periodicity and the symmetry that the load leaves. It is an upper bound for a crystal with no defects, and real ones usually fail far below it. Each functional followed its own path in VASP 6.6.1 (a patched build). On the cases calculated so far, the main method missed its check against published measurements, most of them taken from abstracts or at second hand: the limit in tension should be at least the strength of the best whiskers, nanowires and sheets, and was 2.4 times that at the median of 31 axes. But it was over 10% below in 5, mostly fcc metals along [1 1 0], whose measurements are themselves doubtful. Over all, the order was right in 84% of the pairs whose measurements differ by over 30%."], "members": [{"member": "AlB2-type TiB2", "note": "In r²SCAN the path becomes unstable at about 25.3% strain and 60.9 GPa, which is 96% of its highest stress, by a soft phonon at Γ. Beyond that the crystal would leave this path. It may fail there, or turn into a less symmetric form that carries more, which wasn't followed.", "r2SCAN": 32.5, "PBEsol": 35.0, "RPBE": 32.5}, {"member": "AlB2-type ZrB2", "r2SCAN": 30.0, "PBEsol": 32.5, "RPBE": 30.0}, {"member": "AlB2-type HfB2", "r2SCAN": 32.5, "PBEsol": 32.5, "RPBE": 32.5}], "agreement": {"margin": 2.0, "all methods": {"on_each_member's_sign": {"agree": 3, "disagree": 0}, "on_each_pair's_order": {"agree": 1, "disagree": 0, "too_close_to_tell": 2}}, "PBEsol against r2SCAN": {"on_each_member's_sign": {"agree": 3, "disagree": 0}, "on_each_pair's_order": {"agree": 1, "disagree": 0, "too_close_to_tell": 2}, "mean_difference": 1.67, "mean_absolute_difference_as_percent_of_the_mean_size": 5.3, "mean_absolute_difference_in_changes_between_members_as_percent_of_their_mean_size": null}, "RPBE against r2SCAN": {"on_each_member's_sign": {"agree": 3, "disagree": 0}, "on_each_pair's_order": {"agree": 2, "disagree": 0, "too_close_to_tell": 1}, "mean_difference": 0.0, "mean_absolute_difference_as_percent_of_the_mean_size": 0.0, "mean_absolute_difference_in_changes_between_members_as_percent_of_their_mean_size": null}}}]}